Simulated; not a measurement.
{"material": "P6₃mc BeO(11-20) on R-3m BaTiF₆(11-20)", "family": "junctions of semiconductors and insulators", "design": {"substrate": "BaTiF6", "film": "BeO", "fit": 1}, "method": "One abrupt interface between two stoichiometric slabs in vacuum, at 0 K, with the film strained to the substrate. Indices are on the axes of each space group's standard setting. Each crystal was relaxed beforehand in r²SCAN+rVV10 in VASP. The learned potential PET-MAD ranked its faces and endings, and with D3 chose the arrangement, and but for magnetic metals and some other magnets set the film's thinning and inner displacements and each slab's far face, which DFT holds as they are. r²SCAN+rVV10 in our DFT code (PAW, 480 eV, dipole correction) relaxed up to 6 Å on each side of the interface, and the same atoms of each slab alone, for up to three pairs of endings. The values are those of the pair with the highest work of separation less the cost of its two cuts, which is the potential's less what the bare slabs gain in DFT. Band edges are those of the unstrained bulk crystals in HSE06, plus any spin–orbit shift from r²SCAN in VASP, lined up by the atoms' potentials in each slab's middle, and followed to the interface along any field there.", "check_against_measurements": {"summary": "The valence offsets were compared with published measurements on 103 pairs, whatever face was measured, and the conduction offsets on 40, many of them derived from measured gaps. They were 0.91 and 0.93 eV off (root mean square). Half of the valence offsets were within 0.38 eV, but 19 missed by over 1 eV, and the worst by 3.9 eV. Sorted afterwards, those with a face that is said to be made neutral by a partly filled plane, or with a warning of a field, did no better than predicting no change, and those with a gap of over 6 eV were about 1.2 eV off. The work and the dipole are unchecked. About a fifth of the library was added after this comparison: most of its magnets, ordered alloys and semimetals, every crystal of over 24 atoms, and those with Pr, Nd or a noble gas.", "properties": {"valence offset": {"bar": "missed, with a mean error in a change of 0.92 eV, against a bar of 0.35 and 1.76 for predicting no change", "least_change_taken_as_resolved": "0.95 eV"}, "conduction offset": {"bar": "missed, with a mean error in a change of 0.70 eV, against a bar of 0.35 and 1.42 for predicting no change", "least_change_taken_as_resolved": "0.95 eV"}}}, "warnings": ["Nothing tests how far the two crystals would react in time, or whether this interface could be grown. Other faces, endings or oxygen contents can give very different values."], "caution": "Some of these results are doubtful; see the notes after them.", "substrate": {"formula": "BaTiF6", "space_group": "R-3m", "lattice_lengths_A": [7.346, 7.346, 7.177], "face": "(11-20)", "cells_in_the_ending": 1, "outer_planes_before_relaxing": "F₂, BaTiF₂ at 1.3 Å, F₂ at 2.6 Å", "on_the_relaxed_bare_face": "each element's outermost atom lies at a depth of 0.0 Å for F, 1.2 Å for Ti and 1.4 Å for Ba", "hse06_gap_eV": 6.64, "r2scan_rvv10_gap_without_spin_orbit_coupling_eV": 4.98, "spin_orbit_coupling_included": true, "bare_ionisation_energy_eV": 10.69, "bare_electron_affinity_eV": 4.05}, "film": {"formula": "BeO", "space_group": "P6_3mc", "lattice_lengths_A": [2.689, 2.689, 4.366], "face": "(11-20)", "cells_in_the_ending": 1, "outer_planes_before_relaxing": "Be₂O₂, Be₂O₂ at 1.3 Å, Be₂O₂ at 2.7 Å", "on_the_relaxed_bare_face": "each element's outermost atom lies at a depth of 0.0 Å for O and 0.2 Å for Be", "note": "The lattice lengths are the unstrained crystal's, and the bare levels the strained film's.", "hse06_gap_eV": 9.59, "r2scan_rvv10_gap_without_spin_orbit_coupling_eV": 8.51, "spin_orbit_coupling_included": false, "bare_ionisation_energy_eV": 8.55, "bare_electron_affinity_eV": -1.04}, "fit": "3 cells of BeO(11-20) on 2 of BaTiF₆(11-20), with [1-101] along [1-102], in 60.9 Å² and 224 atoms; the film is strained by +2.7% and −2.9% in the plane and +0.0% along its normal", "values": {"valence_offset_eV": 2.85, "conduction_offset_eV": 5.81, "work_of_separation_J_per_m2": 0.43, "shortest_distance_across_A": 1.65, "interface_dipole_eV": 0.71, "alignment": "staggered (type II), with the lower conduction edge in BaTiF₆ and the higher valence edge in BeO"}, "standard_errors": {}, "definitions": {"valence_offset_eV": "The film's valence edge less the substrate's.", "conduction_offset_eV": "The film's conduction edge less the substrate's.", "work_of_separation_J_per_m2": "The energy to part the interface into two relaxed slabs, with the film still strained.", "shortest_distance_across_A": "The shortest distance between an atom of the substrate and one of the film.", "interface_dipole_eV": "How far joining raises the film's levels against the substrate's, from where a common vacuum level puts them."}, "search": ["the learned potential PET-MAD, with D3's dispersion, relaxed 32 placings, and has a work of separation of 0.52 J/m² for this one", "BaTiF₆ ends, before relaxing and in one cell of its face, in F₂, BaTiF₂ at 1.3 Å, F₂ at 2.6 Å", "BeO ends, before relaxing and in one cell of its face, in Be₂O₂, Be₂O₂ at 1.3 Å, Be₂O₂ at 2.7 Å"], "other_endings": [], "bonding": "shortest distance across 1.65 Å (Be–F, the film's atom first); contacts within 1.17 times their covalent radii and 0.7 Å of both atoms' shortest: Be–F 4.9 per nm² at 1.65–1.78 Å, O–Ba 4.9 per nm² at 3.02–3.28 Å, Be–Ba 4.9 per nm² at 3.41–3.56 Å", "structure": {"cell_A": [[-1.344, 6.251, 0.0], [-9.738, 0.0, 0.0], [0.0, 0.0, 48.0]], "symbols": "F F Ba Ti F F F F F F Ba Ti F F F F F F Ba Ti F F F F F F Ba Ti F F F F F F Ba Ti F F F F F F Ba Ti F F F F F F Ba Ti F F F F F F Ba Ti F F F F F F Ba Ti F F F F F F Ba Ti F F F F Be Be O O Be Be O O Be Be O O Be Be O O Be Be O O Be Be O O Be Be O O Be Be O O Be Be O O Be Be O O Be Be O O Be Be O O Be Be O O Be Be O O Be Be O O Be Be O O Be Be O O Be Be O O Be Be O O Be Be O O Be Be O O Be Be O O Be Be O O Be Be O O Be Be O O Be Be O O Be Be O O Be Be O O Be Be O O Be Be O O Be Be O O Be Be O O Be Be O O Be Be O O Be Be O O Be Be O O", "substrate_atoms": 80, "positions_from_the_learned_potential_A": [[-1.96, 3.91, 7.17], [-4.26, 2.34, 7.18], [-4.87, 0.0, 8.58], [-3.1, 3.13, 8.37], [-2.24, 1.44, 8.38], [-3.97, 4.81, 8.38], [-4.25, 2.49, 9.75], [-1.95, 3.76, 9.74], [-1.24, 0.62, 10.88], [-4.98, 5.63, 10.89], [-5.54, 3.13, 12.18], [-3.78, 6.25, 12.18], [-3.03, 4.53, 12.18], [-3.18, 1.72, 12.18], [-4.98, 5.63, 13.47], [-1.23, 0.62, 13.47], [-1.9, 3.74, 14.55], [-4.31, 2.51, 14.55], [-6.21, 6.25, 15.85], [-3.11, 3.13, 15.85], [-2.36, 1.41, 15.85], [-3.85, 4.84, 15.85], [-4.31, 2.51, 17.14], [-1.9, 3.74, 17.14], [-1.23, 0.62, 18.23], [-4.98, 5.63, 18.23], [-5.58, 3.12, 19.44], [-3.76, 6.24, 19.5], [-2.97, 4.56, 19.51], [-3.17, 1.69, 19.52], [-4.96, 5.61, 20.8], [-1.19, 0.6, 20.78], [-1.73, 3.78, 22.5], [-4.03, 3.15, 21.53], [-6.22, 6.04, 23.11], [-3.29, 3.0, 23.2], [-2.64, 1.26, 22.79], [-3.76, 4.74, 23.77], [-4.91, 2.26, 23.64], [-2.66, 2.51, 24.89], [-6.82, 3.91, 7.17], [-9.13, 2.34, 7.18], [-9.74, 0.0, 8.58], [-7.97, 3.13, 8.37], [-7.11, 1.44, 8.38], [-8.84, 4.81, 8.38], [-9.12, 2.49, 9.75], [-6.82, 3.76, 9.74], [-6.11, 0.62, 10.88], [-9.85, 5.63, 10.89], [-10.41, 3.13, 12.18], [-8.65, 6.25, 12.18], [-7.9, 4.53, 12.18], [-8.05, 1.72, 12.18], [-9.85, 5.63, 13.47], [-6.1, 0.62, 13.47], [-6.77, 3.74, 14.55], [-9.18, 2.51, 14.55], [-11.08, 6.25, 15.85], [-7.98, 3.13, 15.85], [-7.23, 1.41, 15.85], [-8.72, 4.84, 15.85], [-9.18, 2.51, 17.14], [-6.77, 3.74, 17.14], [-6.1, 0.62, 18.23], [-9.85, 5.63, 18.23], [-0.68, 3.12, 19.53], [-7.32, 0.02, 19.52], [-7.9, 4.56, 19.58], [-8.07, 1.73, 19.53], [-9.87, 5.64, 20.82], [-6.14, 0.67, 20.84], [-6.83, 3.53, 22.02], [-9.19, 2.44, 22.05], [-0.15, 0.05, 23.25], [-8.05, 3.1, 23.35], [-7.48, 1.35, 23.57], [-8.74, 4.83, 23.17], [-9.5, 2.81, 24.58], [-6.74, 3.97, 24.54], [-5.27, 5.47, 40.64], [-0.33, 1.26, 40.64], [-3.89, 4.86, 40.83], [-8.84, 0.39, 40.83], [-2.75, 1.48, 39.57], [-3.02, 5.33, 39.57], [-1.34, 0.7, 39.53], [-1.61, 4.53, 39.53], [-5.26, 5.66, 38.16], [-0.5, 1.15, 38.16], [-3.85, 4.86, 38.18], [-8.83, 0.36, 38.18], [-2.74, 1.5, 36.84], [-3.02, 5.32, 36.84], [-1.34, 0.69, 36.84], [-1.61, 4.53, 36.84], [-5.26, 5.66, 35.5], [-0.5, 1.15, 35.5], [-3.86, 4.86, 35.5], [-8.83, 0.36, 35.5], [-2.74, 1.5, 34.15], [-3.02, 5.32, 34.15], [-1.34, 0.69, 34.15], [-1.61, 4.53, 34.15], [-5.26, 5.66, 32.81], [-0.5, 1.15, 32.81], [-3.86, 4.86, 32.81], [-8.83, 0.36, 32.81], [-2.74, 1.5, 31.46], [-3.02, 5.32, 31.46], [-1.34, 0.69, 31.46], [-1.61, 4.53, 31.46], [-5.27, 5.66, 30.11], [-0.51, 1.16, 30.12], [-3.86, 4.86, 30.13], [-8.83, 0.37, 30.14], [-2.75, 1.49, 28.78], [-3.02, 5.33, 28.81], [-1.34, 0.69, 28.78], [-1.61, 4.53, 28.79], [-5.28, 5.66, 27.36], [-0.51, 1.17, 27.39], [-3.86, 4.87, 27.44], [-8.83, 0.37, 27.48], [-2.74, 1.44, 26.11], [-2.87, 5.43, 26.37], [-1.36, 0.67, 26.09], [-1.61, 4.61, 26.15], [-7.62, 1.3, 40.64], [-4.03, 3.34, 40.64], [-6.24, 0.69, 40.83], [-2.8, 2.48, 40.83], [-6.45, 3.57, 39.57], [-5.37, 1.17, 39.57], [-5.03, 2.78, 39.53], [-3.96, 0.36, 39.53], [-7.61, 1.49, 38.16], [-4.19, 3.24, 38.16], [-6.2, 0.7, 38.18], [-2.78, 2.44, 38.18], [-6.44, 3.58, 36.84], [-5.37, 1.15, 36.84], [-5.03, 2.78, 36.84], [-3.96, 0.36, 36.84], [-7.61, 1.5, 35.5], [-4.2, 3.23, 35.5], [-6.21, 0.69, 35.5], [-2.79, 2.45, 35.5], [-6.44, 3.58, 34.15], [-5.37, 1.15, 34.15], [-5.03, 2.78, 34.15], [-3.96, 0.36, 34.15], [-7.61, 1.5, 32.81], [-4.2, 3.23, 32.81], [-6.21, 0.69, 32.81], [-2.79, 2.45, 32.81], [-6.44, 3.58, 31.46], [-5.37, 1.15, 31.46], [-5.03, 2.78, 31.46], [-3.96, 0.36, 31.46], [-7.61, 1.5, 30.13], [-4.2, 3.23, 30.13], [-6.21, 0.69, 30.14], [-2.78, 2.45, 30.13], [-6.44, 3.58, 28.77], [-5.37, 1.15, 28.82], [-5.03, 2.78, 28.81], [-3.96, 0.36, 28.77], [-7.61, 1.49, 27.44], [-4.19, 3.25, 27.43], [-6.2, 0.68, 27.47], [-2.78, 2.44, 27.45], [-6.46, 3.43, 26.17], [-5.2, 1.28, 26.4], [-5.07, 2.77, 26.22], [-3.99, 0.4, 26.06], [-1.57, 3.38, 40.64], [-7.72, 5.42, 40.64], [-9.94, 2.78, 40.83], [-6.49, 4.56, 40.83], [-10.14, 5.65, 39.57], [-9.06, 3.25, 39.57], [-8.73, 4.86, 39.53], [-7.66, 2.44, 39.53], [-1.57, 3.58, 38.16], [-7.89, 5.32, 38.16], [-9.9, 2.78, 38.18], [-6.48, 4.53, 38.18], [-10.13, 5.66, 36.84], [-9.07, 3.23, 36.84], [-8.73, 4.86, 36.84], [-7.65, 2.45, 36.84], [-1.57, 3.58, 35.5], [-7.89, 5.32, 35.5], [-9.9, 2.78, 35.5], [-6.48, 4.53, 35.5], [-10.13, 5.66, 34.15], [-9.07, 3.23, 34.15], [-8.73, 4.86, 34.15], [-7.65, 2.45, 34.15], [-1.57, 3.58, 32.81], [-7.89, 5.32, 32.81], [-9.9, 2.78, 32.81], [-6.48, 4.53, 32.81], [-10.13, 5.66, 31.46], [-9.07, 3.23, 31.46], [-8.73, 4.86, 31.46], [-7.65, 2.45, 31.46], [-1.57, 3.57, 30.12], [-7.89, 5.31, 30.12], [-9.9, 2.77, 30.13], [-6.48, 4.53, 30.12], [-10.13, 5.66, 28.83], [-9.07, 3.23, 28.78], [-8.73, 4.86, 28.8], [-7.65, 2.45, 28.81], [-1.59, 3.55, 27.4], [-7.88, 5.31, 27.4], [-9.92, 2.77, 27.42], [-6.47, 4.54, 27.41], [-10.1, 5.44, 26.44], [-8.98, 3.26, 26.16], [-8.76, 4.85, 26.16], [-7.66, 2.45, 26.22]], "relaxed_positions_A": [[-1.96, 3.91, 7.17], [-4.26, 2.34, 7.18], [-4.87, 0.0, 8.58], [-3.1, 3.13, 8.37], [-2.24, 1.44, 8.38], [-3.97, 4.81, 8.38], [-4.25, 2.49, 9.75], [-1.95, 3.76, 9.74], [-1.24, 0.62, 10.88], [-4.98, 5.63, 10.89], [-5.54, 3.13, 12.18], [-3.78, 6.25, 12.18], [-3.03, 4.53, 12.18], [-3.18, 1.72, 12.18], [-4.98, 5.63, 13.47], [-1.23, 0.62, 13.47], [-1.9, 3.74, 14.55], [-4.31, 2.51, 14.55], [-6.21, 6.25, 15.85], [-3.11, 3.13, 15.85], [-2.36, 1.41, 15.85], [-3.85, 4.84, 15.85], [-4.31, 2.51, 17.14], [-1.9, 3.74, 17.14], [-1.23, 0.62, 18.23], [-4.98, 5.63, 18.23], [-5.58, 3.13, 19.47], [-3.76, 6.24, 19.51], [-2.97, 4.56, 19.48], [-3.16, 1.69, 19.51], [-4.97, 5.61, 20.8], [-1.18, 0.59, 20.78], [-1.71, 3.82, 22.49], [-3.97, 3.2, 21.49], [-6.21, 6.07, 23.13], [-3.27, 3.03, 23.17], [-2.63, 1.29, 22.74], [-3.75, 4.77, 23.75], [-4.91, 2.31, 23.55], [-2.67, 2.51, 24.86], [-6.82, 3.91, 7.17], [-9.13, 2.34, 7.18], [-9.74, 0.0, 8.58], [-7.97, 3.13, 8.37], [-7.11, 1.44, 8.38], [-8.84, 4.81, 8.38], [-9.12, 2.49, 9.75], [-6.82, 3.76, 9.74], [-6.11, 0.62, 10.88], [-9.85, 5.63, 10.89], [-10.41, 3.13, 12.18], [-8.65, 6.25, 12.18], [-7.9, 4.53, 12.18], [-8.05, 1.72, 12.18], [-9.85, 5.63, 13.47], [-6.1, 0.62, 13.47], [-6.77, 3.74, 14.55], [-9.18, 2.51, 14.55], [-11.08, 6.25, 15.85], [-7.98, 3.13, 15.85], [-7.23, 1.41, 15.85], [-8.72, 4.84, 15.85], [-9.18, 2.51, 17.14], [-6.77, 3.74, 17.14], [-6.1, 0.62, 18.23], [-9.85, 5.63, 18.23], [-0.68, 3.13, 19.6], [-7.33, 0.02, 19.53], [-7.9, 4.56, 19.57], [-8.07, 1.73, 19.51], [-9.87, 5.65, 20.81], [-6.13, 0.67, 20.83], [-6.83, 3.54, 22.0], [-9.17, 2.44, 22.02], [-0.16, 0.09, 23.33], [-8.03, 3.11, 23.35], [-7.45, 1.35, 23.52], [-8.72, 4.83, 23.14], [-9.51, 2.79, 24.52], [-6.72, 3.97, 24.51], [-5.28, 5.45, 40.63], [-0.34, 1.24, 40.63], [-3.9, 4.85, 40.81], [-8.85, 0.38, 40.81], [-2.76, 1.47, 39.55], [-3.03, 5.32, 39.55], [-1.35, 0.68, 39.52], [-1.62, 4.52, 39.52], [-5.27, 5.65, 38.15], [-0.51, 1.14, 38.15], [-3.86, 4.85, 38.16], [-8.84, 0.35, 38.16], [-2.75, 1.48, 36.83], [-3.03, 5.3, 36.83], [-1.35, 0.68, 36.83], [-1.62, 4.52, 36.83], [-5.27, 5.65, 35.48], [-0.51, 1.14, 35.48], [-3.87, 4.85, 35.48], [-8.84, 0.35, 35.48], [-2.75, 1.48, 34.14], [-3.03, 5.3, 34.14], [-1.35, 0.68, 34.14], [-1.62, 4.52, 34.14], [-5.27, 5.65, 32.79], [-0.51, 1.14, 32.79], [-3.87, 4.85, 32.79], [-8.84, 0.35, 32.79], [-2.75, 1.48, 31.45], [-3.03, 5.3, 31.45], [-1.35, 0.68, 31.45], [-1.62, 4.52, 31.45], [-5.28, 5.65, 30.1], [-0.52, 1.14, 30.1], [-3.87, 4.85, 30.11], [-8.84, 0.35, 30.12], [-2.76, 1.48, 28.76], [-3.03, 5.31, 28.79], [-1.34, 0.68, 28.75], [-1.62, 4.51, 28.76], [-5.29, 5.65, 27.34], [-0.52, 1.15, 27.36], [-3.87, 4.86, 27.41], [-8.84, 0.35, 27.44], [-2.75, 1.42, 26.1], [-2.88, 5.41, 26.33], [-1.37, 0.66, 26.05], [-1.62, 4.6, 26.1], [-7.63, 1.29, 40.63], [-4.04, 3.33, 40.63], [-6.25, 0.68, 40.81], [-2.81, 2.47, 40.81], [-6.46, 3.55, 39.55], [-5.38, 1.15, 39.55], [-5.04, 2.77, 39.52], [-3.97, 0.35, 39.52], [-7.62, 1.48, 38.15], [-4.2, 3.22, 38.15], [-6.21, 0.68, 38.16], [-2.79, 2.43, 38.16], [-6.45, 3.57, 36.83], [-5.38, 1.14, 36.83], [-5.04, 2.76, 36.83], [-3.97, 0.35, 36.83], [-7.62, 1.48, 35.48], [-4.21, 3.22, 35.48], [-6.22, 0.68, 35.48], [-2.79, 2.43, 35.48], [-6.45, 3.57, 34.14], [-5.38, 1.14, 34.14], [-5.04, 2.76, 34.14], [-3.97, 0.35, 34.14], [-7.62, 1.48, 32.79], [-4.21, 3.22, 32.79], [-6.22, 0.68, 32.79], [-2.79, 2.43, 32.79], [-6.45, 3.57, 31.45], [-5.38, 1.14, 31.45], [-5.04, 2.76, 31.45], [-3.97, 0.35, 31.45], [-7.62, 1.49, 30.11], [-4.21, 3.22, 30.11], [-6.22, 0.68, 30.12], [-2.79, 2.43, 30.11], [-6.45, 3.57, 28.76], [-5.38, 1.14, 28.8], [-5.04, 2.77, 28.79], [-3.97, 0.35, 28.75], [-7.62, 1.48, 27.4], [-4.21, 3.24, 27.4], [-6.21, 0.67, 27.43], [-2.79, 2.43, 27.41], [-6.46, 3.41, 26.16], [-5.21, 1.26, 26.37], [-5.08, 2.75, 26.18], [-4.0, 0.39, 26.02], [-1.58, 3.37, 40.63], [-7.73, 5.41, 40.63], [-9.95, 2.76, 40.81], [-6.5, 4.55, 40.81], [-10.15, 5.64, 39.55], [-9.07, 3.24, 39.55], [-8.74, 4.85, 39.52], [-7.67, 2.43, 39.52], [-1.58, 3.56, 38.15], [-7.9, 5.31, 38.15], [-9.91, 2.77, 38.16], [-6.49, 4.51, 38.16], [-10.14, 5.65, 36.83], [-9.08, 3.22, 36.83], [-8.74, 4.85, 36.83], [-7.66, 2.43, 36.83], [-1.58, 3.57, 35.48], [-7.9, 5.3, 35.48], [-9.91, 2.76, 35.48], [-6.49, 4.52, 35.48], [-10.14, 5.65, 34.14], [-9.08, 3.22, 34.14], [-8.74, 4.85, 34.14], [-7.66, 2.43, 34.14], [-1.58, 3.57, 32.79], [-7.9, 5.3, 32.79], [-9.91, 2.76, 32.79], [-6.49, 4.52, 32.79], [-10.14, 5.65, 31.45], [-9.08, 3.22, 31.45], [-8.74, 4.85, 31.45], [-7.66, 2.43, 31.45], [-1.58, 3.56, 30.1], [-7.9, 5.3, 30.11], [-9.91, 2.76, 30.1], [-6.48, 4.52, 30.1], [-10.14, 5.65, 28.81], [-9.08, 3.22, 28.76], [-8.74, 4.84, 28.77], [-7.66, 2.43, 28.78], [-1.6, 3.54, 27.37], [-7.89, 5.3, 27.38], [-9.93, 2.76, 27.39], [-6.48, 4.52, 27.38], [-10.11, 5.42, 26.42], [-8.98, 3.25, 26.16], [-8.77, 4.83, 26.13], [-7.67, 2.43, 26.16]], "largest_force_eV_per_A": 0.03}, "notes_on_the_results": {"warnings": ["Alone, the slab of BaTiF₆ carries a field, by which its bare levels were moved 0.12 eV.", "The joined cell has rearranged, moving an atom of F in BaTiF₆ by 1.5 Å, and another search could end elsewhere."]}, "run_times": ["structure search with the learned potential PET-MAD and D3 (224 atoms): 523 s on 16 vCPUs (Intel Xeon).", "r²SCAN+rVV10 potentials and edges of a bulk crystal in our DFT code, 2 runs (4 to 8 atoms): 3 to 5 s each on 16 vCPUs (AMD EPYC).", "HSE06 band edges of a bulk crystal in our DFT code, 2 runs (4 to 8 atoms): 4 to 7 s each on 16 vCPUs (AMD EPYC).", "r²SCAN+rVV10 relaxation of a slab in our DFT code, 3 runs (80 to 224 atoms): 64 to 613 s each on 16 vCPUs (AMD EPYC).", "r²SCAN+rVV10 single point of a slab in our DFT code, 3 runs (80 to 224 atoms): 46 to 123 s each on 16 vCPUs (AMD EPYC, Intel Xeon)."]}